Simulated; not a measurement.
{"formula": "MnAs2Te4", "space_group": "C2/m", "property": "Bader charges", "method": {"name": "r²SCAN+rVV10, with Bader's analysis of the density", "program": "our DFT code", "known_error": "In our tests on over 100 crystals, our DFT code's and VASP's mean charges of an element differed by 0.01 e in the median, and by about 0.3 e at most, in perchlorates, where our DFT code's match a calculation with all the electrons."}, "notes": ["Sites are numbered by element in the order of the structure's list, and are given only where an element's atoms differ by 0.05 e or more.", "A Bader charge is not an oxidation state: in a salt it's usually smaller, and in an alloy it also counts how the atoms share the space.", "Our own script averages the atoms' charges, and gives any maximum of the density on a bond between two like atoms of a non-metal or metalloid to those atoms.", "The values leave out spin–orbit coupling.", "The remaining notes are on the crystal's structure and ground state.", "Without a U, the gap in r²SCAN+rVV10 of a compound with moments on an open d shell can be several times too narrow.", "r²SCAN+rVV10 can choose the wrong magnetic order, or give one to a crystal that really has none."], "caution": "The crystal's structure or ground state is in some doubt; see the notes after the results.", "values": {"mean_charges_e": {"Mn": 0.97, "As": 0.18, "Te": -0.33}, "charges_of_unlike_sites_e": {"Te1": -0.29, "Te2": -0.31, "Te3": -0.34, "Te4": -0.41}, "mean_basin_volumes_Å3": {"Mn": 13.8, "As": 22.1, "Te": 35.1}}, "structure": {"cell": {"a": 13.848, "b": 4.061, "c": 15.848, "beta": 116.99}, "sites": [["Mn", "2a", 0, 0, 0], ["Mn", "2c", 0, 0, 0.5], ["As", "4i", 0.2332, 0, 0.3823], ["As", "4i", 0.3601, 0, 0.126], ["Te", "4i", 0.0134, 0, 0.1818], ["Te", "4i", 0.1832, 0, 0.6839], ["Te", "4i", 0.3333, 0, 0.9499], ["Te", "4i", 0.3962, 0, 0.5582]], "relaxed_in": "r²SCAN+rVV10", "starting_structure": "a guess, made by putting other elements into a known structure and scaling its cell"}, "ground_state": {"method": "r²SCAN+rVV10", "program": "our DFT code", "energy_above_hull_meV_per_atom": 41, "magnetic_order": "antiferromagnetic"}, "notes_on_the_results": {"notes": ["The remaining notes are on the crystal's structure and ground state.", "Another structure of this formula, one built by analogy in space group R-3m, lies 8 meV per atom below the crystal."]}, "run_times": {"this_property": ["Our DFT code, r²SCAN+rVV10 single point with Bader charges (28 atoms, 120 k-points, spin-polarised): 3.1 min on 16 vCPUs (AMD EPYC)."]}}